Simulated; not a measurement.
{"formula": "CaSc3Pd8", "space_group": "R3m", "property": "orbital make-up of the electronic states", "method": {"name": "r²SCAN, with Löwdin's projections of the states", "program": "our DFT code", "known_error": "In our tests on 61 crystals, our DFT code and VASP agreed within 0.05 eV on a centre and 1 point on a share nine times in ten, but another choice of orbitals often changes a share by 10 to 60% of itself, and typically moves a centre by 0.1 eV, or by 0.3 for an early metal's d and 0.7 for a metal's p."}, "notes": ["Our DFT code projects the states on free atoms' orbitals, made orthogonal by Löwdin's method, and our own script averages over energy, so counts and shares are approximate.", "A shell's centre is the mean energy of the middle 80% of its filled states, over all its element's atoms, and its marks are the means around their 10% and 90% points. Its count includes its share of the bonds, so a formally empty shell has one too.", "Energies are from the Fermi level, and states are counted down to −12 eV, or −17 for Sc 3d. A shell may have gaps between its marks, so its centre is a mean and needn't be a level. Weight in a distant band can pull a mark far out, and the centre too.", "Densities of states are of both spins, and are converged to about 5%, except beside narrow peaks and in dips. Those at the Fermi level are averaged over about 0.1 eV, so beside a steep edge they take in its tail.", "The rest of the states lies in shells that aren't named, such as most elements' outer s, or in no orbital, as between the atoms. Most metals' empty p shells aren't projected on, so their neighbours' counts and shares take in part of that weight.", "The empty d shell of Ca is projected on for the shares, and not for the counts.", "The d shells of Ca and Sc are wide enough to take in part of the neighbours' states, so their weight in the filled states and at the Fermi level can be too high."], "structure": {"cell": {"a": 5.302, "c": 25.983}, "sites": [["Ca", "3a", 0, 0, 0], ["Sc", "3a", 0, 0, 0.1266], ["Sc", "3a", 0, 0, 0.498], ["Sc", "3a", 0, 0, 0.6205], ["Pd", "3a", 0, 0, 0.3121], ["Pd", "3a", 0, 0, 0.8122], ["Pd", "9b", 0.1658, 0.8342, 0.3973], ["Pd", "9b", 0.1677, 0.8323, 0.8939]], "relaxed_in": "r²SCAN", "starting_structure": "a guess, made by putting other elements into a known structure and scaling its cell"}, "values": {"filled_shells": {"Sc 3d": {"electrons_per_atom": 1.7, "centre_eV": -2.24, "lower_mark_eV": -4.5, "upper_mark_eV": -0.2}, "Pd 4d": {"electrons_per_atom": 9.3, "centre_eV": -3.17, "lower_mark_eV": -4.8, "upper_mark_eV": -1.3}}, "states_at_the_fermi_level_per_eV_per_atom": 0.52, "mean_states_per_eV_per_atom_in_ranges_from_the_fermi_level": {"−1.5 to 0 eV": 0.67, "−0.3 to 0 eV": 0.71, "0 to 0.3 eV": 0.63, "0 to 1.5 eV": 1.02}, "shares_at_the_fermi_level_percent": {"Pd 4d": 38, "Sc 3d": 33, "Ca 3d": 3, "the rest": 26}, "states_at_the_fermi_level_per_eV_per_atom_of_its_element": {"Ca 3d": 0.21, "Sc 3d": 0.67, "Pd 4d": 0.29}}, "ground_state": {"method": "r²SCAN", "program": "our DFT code", "energy_above_hull_meV_per_atom": 192, "magnetic_order": "none"}, "notes_on_the_results": {"notes": ["Within 1.5 eV of the Fermi level the density of states, per eV and atom and averaged over about 0.1 eV, is highest (1.71) at +1.45 eV. Within 1.5 eV of the Fermi level it is lowest (0.48) at −0.75 eV."]}, "run_times": {"this_property": ["Our DFT code, r²SCAN single point with density of states, 2 runs (12 atoms, 8×8×8 k-mesh, 15×15×15 k-mesh for the density of states): 1.7 to 2.1 min each on 16 vCPUs (Intel Xeon).", "Of these, the runs added for the analysis of the shells (methods run: r²SCAN) used 34 vCPU-minutes.", "Of these, the runs added for the analysis of the Fermi level (methods run: r²SCAN) used 27 vCPU-minutes.", "A calculation may also rest on runs that weren't added for it."]}}